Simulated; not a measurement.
{"formula": "Y2Pt3AgSn4", "space_group": "P-4m2", "property": "orbital make-up of the electronic states", "method": {"name": "r²SCAN, with Löwdin's projections of the states", "program": "our DFT code", "known_error": "In our tests on 61 crystals, our DFT code and VASP agreed within 0.05 eV on a centre and 1 point on a share nine times in ten, but another choice of orbitals often changes a share by 10 to 60% of itself, and typically moves a centre by 0.1 eV, or by 0.3 for an early metal's d and 0.7 for a metal's p."}, "notes": ["Our DFT code projects the states on free atoms' orbitals, made orthogonal by Löwdin's method, and our own script averages over energy, so counts and shares are approximate.", "A shell's centre is the mean energy of the middle 80% of its filled states, over all its element's atoms, and its marks are the means around their 10% and 90% points. Its count includes its share of the bonds, so a formally empty shell has one too.", "Energies are from the Fermi level, and states are counted down to −12 eV, or −17 for Y 4d, Sn 5s and Sn 5p. A shell may have gaps between its marks, so its centre is a mean and needn't be a level. Weight in a distant band can pull a mark far out, and the centre too.", "Densities of states are of both spins, and are converged to about 5%, except beside narrow peaks and in dips. Those at the Fermi level are averaged over about 0.1 eV, so beside a steep edge they take in its tail.", "The rest of the states lies in shells that aren't named, such as most elements' outer s, or in no orbital, as between the atoms. Most metals' empty p shells aren't projected on, so their neighbours' counts and shares take in part of that weight.", "The d shell of Y is wide enough to take in part of the neighbours' states, so its weight in the filled states and at the Fermi level can be too high.", "These states are calculated without spin–orbit coupling, which would split Pt 5d and Sn 5p."], "structure": {"cell": {"a": 4.433, "c": 11.178}, "sites": [["Y", "2g", 0, 0.5, 0.241], ["Pt", "1a", 0, 0, 0], ["Pt", "2g", 0, 0.5, 0.633], ["Ag", "1b", 0.5, 0.5, 0], ["Sn", "1c", 0.5, 0.5, 0.5], ["Sn", "1d", 0, 0, 0.5], ["Sn", "2g", 0, 0.5, 0.8632]], "relaxed_in": "r²SCAN", "starting_structure": "a guess, made by putting other elements into a known structure and scaling its cell"}, "values": {"filled_shells": {"Y 4d": {"electrons_per_atom": 2.0, "centre_eV": -2.24, "lower_mark_eV": -6.8, "upper_mark_eV": -0.3}, "Pt 5d": {"electrons_per_atom": 9.1, "centre_eV": -3.7, "lower_mark_eV": -5.3, "upper_mark_eV": -1.9}, "Ag 4d": {"electrons_per_atom": 9.8, "centre_eV": -5.44, "lower_mark_eV": -6.1, "upper_mark_eV": -3.9}, "Sn 5s": {"electrons_per_atom": 1.4, "centre_eV": -8.19, "lower_mark_eV": -10.4, "upper_mark_eV": -2.8}, "Sn 5p": {"electrons_per_atom": 2.9, "centre_eV": -3.57, "lower_mark_eV": -6.9, "upper_mark_eV": -0.7}}, "states_at_the_fermi_level_per_eV_per_atom": 0.37, "mean_states_per_eV_per_atom_in_ranges_from_the_fermi_level": {"−1.5 to 0 eV": 0.52, "−0.3 to 0 eV": 0.43, "0 to 0.3 eV": 0.37, "0 to 1.5 eV": 0.34}, "shares_at_the_fermi_level_percent": {"Sn 5p": 34, "Y 4d": 33, "Pt 5d": 18, "Sn 5s": 4, "Ag 4d": 2, "the rest": 9}, "states_at_the_fermi_level_per_eV_per_atom_of_its_element": {"Y 4d": 0.62, "Pt 5d": 0.22, "Ag 4d": 0.071, "Sn 5s": 0.042, "Sn 5p": 0.31}}, "ground_state": {"method": "r²SCAN", "program": "our DFT code", "energy_above_hull_meV_per_atom": 115, "magnetic_order": "none"}, "notes_on_the_results": {"notes": ["Within 1.5 eV of the Fermi level the density of states, per eV and atom and averaged over about 0.1 eV, is highest (0.68) at −1.20 eV. Within 1.5 eV of the Fermi level it is lowest (0.21) at +1.45 eV."]}, "run_times": {"this_property": ["Our DFT code, r²SCAN single point with density of states (10 atoms, 256 k-points, 1,350-point k-mesh for the density of states): 41 s on 16 vCPUs (AMD EPYC)."]}}